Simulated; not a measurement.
{"property": "segregation of a dopant, solute or vacancy to a planar fault", "host": "Ru", "host_structure": "hcp", "fault": "coherent twin boundary on (1 0 -1 1)", "guest": "V on a site of Ru", "series": ["Guests on sites of Ru at the coherent twin boundary on (1 0 -1 1) in hcp Ru"], "definition": "A segregation energy is that of the cell with the guest at a site, less that with it at the reference, 8.4 Å from the fault's middle. A negative one means that the fault binds the guest. The crystal is mirrored across the boundary.", "method": "r²SCAN, with plane waves and PAW, in a fixed periodic cell of 252 sites, in which the faults lie 19 Å apart and the guest 9.7 Å from its images. The learned potential PET-MAD, which knows no charge, relaxed 15 starts, with the guest or its neighbours pushed off each site. r²SCAN relaxed every atom, from each ideal site, keeping each start's symmetry. The plane waves faded out smoothly about a cutoff of 450 eV, with Gaussian smearing of 0.2 eV, and energies are taken to zero width. It was relaxed on 4×3×1 k-points, and its energy is on 7×6×1 (generalised). The DFT code's search for lower electronic states ran on each final structure, on the coarser mesh, and included magnetic ones. PBEsol and RPBE repeated the main sites as single points on r²SCAN's structures, at 360 and 360 eV. The structures were scaled by 0.996 for PBEsol and 1.011 for RPBE, which brings the pure host to that functional's own volume. There is no spin–orbit coupling, and no vibration or temperature. Neighbours are listed out to 3.22 Å, or to 1.22 times the nearest one's distance if that is more.", "known_errors": "These segregation energies haven't been checked against measurements. Wider or longer cells, or denser k-meshes, moved the energies of ten substitutional solutes in nonmagnetic elemental metals by 0.005 eV (5%) on average, and at most by 0.02. Larger cells weren't tried in compounds. A search with three times the starts and no symmetry changed one of 13 cases drawn at random, none of them an interstitial, by over 0.01 eV. That was Ni in TiN, by 0.06, which can leave its site in several directions. A metal's expansion is an estimate, corrected by the finer mesh's stress and a guessed stiffness, and can differ by 0.05 Å from its relaxed structure's.", "doubts": ["Some of these results are doubtful; see the notes after them."], "segregation_energy_on_the_tighter_site_in_the_fault's_middle_plane_eV": {"r2SCAN": -0.171, "PBEsol": -0.159, "RPBE": -0.138}, "agreement": "The methods agree on the sign. They span 0.033, or 21% of their mean size.", "sites": [{"height_ang": 0.0, "segregation_energy_eV": {"r2SCAN": -0.171, "PBEsol": -0.159, "RPBE": -0.138}, "r2SCAN": {"without_the_guest": {"neighbours_ang": "2 Ru at 2.526, 4 Ru at 2.610, 2 Ru at 2.617, 1 Ru at 2.623, 2 Ru at 2.704", "bader_charge_e": 0.0}, "neighbours_ang": "2 Ru at 2.468, 2 Ru at 2.584, 4 Ru at 2.625, 1 Ru at 2.642, 2 Ru at 2.700", "move_off_the_site_ang": 0.02, "bader_charge_e": 1.15, "segregation_on_the_coarser_mesh_eV": -0.197}}, {"height_ang": 0.0, "segregation_energy_eV": {"r2SCAN": -0.061, "PBEsol": -0.068, "RPBE": -0.065}, "r2SCAN": {"without_the_guest": {"neighbours_ang": "2 Ru at 2.617, 1 Ru at 2.623, 2 Ru at 2.704, 4 Ru at 2.726, 4 Ru at 2.886", "bader_charge_e": 0.0}, "neighbours_ang": "2 Ru at 2.602, 1 Ru at 2.611, 2 Ru at 2.694, 4 Ru at 2.724, 4 Ru at 2.889", "move_off_the_site_ang": 0.01, "bader_charge_e": 1.17, "segregation_on_the_coarser_mesh_eV": -0.084}}, {"height_ang": -1.89, "segregation_energy_eV": {"r2SCAN": -0.018}, "r2SCAN": {"without_the_guest": {"neighbours_ang": "3 Ru at 2.609, 1 Ru at 2.675, 2 Ru at 2.685, 2 Ru at 2.704, 2 Ru at 2.716, 2 Ru at 2.726", "bader_charge_e": -0.01}, "neighbours_ang": "1 Ru at 2.554, 2 Ru at 2.615, 1 Ru at 2.658, 2 Ru at 2.678, 2 Ru at 2.700, 2 Ru at 2.707, 2 Ru at 2.724", "move_off_the_site_ang": 0.03, "bader_charge_e": 1.16, "segregation_on_the_coarser_mesh_eV": -0.038}}, {"height_ang": -8.07, "segregation_energy_eV": {"r2SCAN": 0.026}, "r2SCAN": {"without_the_guest": {"neighbours_ang": "6 Ru at 2.642, 6 Ru at 2.705", "bader_charge_e": 0.0}, "neighbours_ang": "4 Ru at 2.630, 2 Ru at 2.633, 6 Ru at 2.701", "move_off_the_site_ang": 0.0, "bader_charge_e": 1.17, "segregation_on_the_coarser_mesh_eV": 0.023}}, {"height_ang": -8.41, "role": "the reference", "stands_at_eV": 0.0, "r2SCAN": {"without_the_guest": {"neighbours_ang": "6 Ru at 2.643, 4 Ru at 2.702, 2 Ru at 2.705", "bader_charge_e": 0.0}, "neighbours_ang": "5 Ru at 2.631, 1 Ru at 2.635, 2 Ru at 2.694, 2 Ru at 2.700, 2 Ru at 2.705", "move_off_the_site_ang": 0.0, "bader_charge_e": 1.17}}], "relaxation_volume_at_the_reference_from_the_cell's_pressure_r2SCAN_ang3": -0.3, "clean_fault_r2SCAN": {"energy_mJ_per_m2": 589, "expansion_along_the_normal_ang": 0.06, "volume_for_each_site_ang3": 13.55}, "perfect_crystal_r2SCAN": {"space_group": "P6_3/mmc (194)", "unstrained_cell_to_which_the_indices_refer": {"a_ang": 2.704, "b_ang": 2.704, "c_ang": 4.263, "alpha": 90.0, "beta": 90.0, "gamma": 120.0}, "bulk_modulus_at_fixed_shape_and_sites_GPa": 338}, "structures_r2SCAN": {"about": "The atoms are those nearest the guest, in Å from it, with z along the fault's normal.", "cell_ang": [[0.0, -9.727, 0.0], [9.465, 4.864, 0.0], [0.0, 0.0, 37.078]], "at_a_height_of_0.0_ang": ["V 0.000 0.000 0.000", "Ru 0.000 -1.062 -2.228", "Ru 0.000 -1.062 2.228", "Ru 1.339 -2.210 0.000", "Ru -1.339 -2.210 0.000", "Ru 1.364 1.214 -1.886", "Ru 1.364 1.214 1.886", "Ru -1.364 1.214 -1.886", "Ru -1.364 1.214 1.886", "Ru 0.000 2.642 0.000", "Ru 2.700 0.018 0.000", "Ru -2.700 0.018 0.000", "Ru 2.701 -1.069 -2.272", "Ru 2.701 -1.069 2.272", "Ru -2.701 -1.069 -2.272", "Ru -2.701 -1.069 2.272", "Ru -2.700 2.630 0.000", "Ru 2.700 2.630 0.000", "Ru 0.000 -3.643 -1.873", "Ru 0.000 -3.643 1.873", "Ru 1.350 0.050 -4.292", "Ru 1.350 0.050 4.292", "Ru -1.350 0.050 -4.292", "Ru -1.350 0.050 4.292", "Ru 0.000 2.300 -3.967", "Ru 0.000 2.300 3.967", "Ru -1.350 3.790 -2.272", "Ru -1.350 3.790 2.272", "Ru 1.350 3.790 -2.272", "Ru 1.350 3.790 2.272"], "at_the_reference": ["V 0.000 0.000 0.000", "Ru 1.346 2.234 0.340", "Ru 0.000 1.115 2.382", "Ru -1.346 2.234 0.340", "Ru -1.345 -1.486 -1.708", "Ru 1.345 -1.486 -1.708", "Ru 0.000 -2.614 0.336", "Ru -1.357 -1.121 2.039", "Ru 1.357 -1.121 2.039", "Ru 2.700 -0.004 0.006", "Ru -2.700 -0.004 0.006", "Ru 1.345 1.129 -2.057", "Ru -1.345 1.129 -2.057", "Ru -2.701 -2.612 0.339", "Ru 2.701 -2.612 0.339", "Ru 2.701 1.115 2.389", "Ru -2.701 1.115 2.389", "Ru 0.000 -0.364 -3.758", "Ru 0.000 3.370 -1.711", "Ru 0.000 3.726 2.036", "Ru 0.000 -3.722 -2.048", "Ru 1.352 -0.013 4.434", "Ru -1.352 -0.013 4.434", "Ru -1.351 -3.746 2.392", "Ru 1.351 -3.746 2.392", "Ru -2.703 -0.367 -3.762", "Ru 2.703 -0.367 -3.762", "Ru 4.055 2.245 0.340", "Ru -4.055 2.245 0.340", "Ru -4.057 -1.491 -1.714"]}, "notes_on_the_results": {"doubts": ["The two farthest sites differ by 0.026 eV, or 15% of the largest energy near the fault, so the reference is that uncertain."]}, "run_times": ["r²SCAN relaxation of the perfect crystal, in the DFT code (2 atoms): 19 s on 8 vCPUs (AMD EPYC).", "a search of a boundary's structures on the learned potential PET-MAD (36 atoms): 39 s on 16 vCPUs (Intel Xeon).", "r²SCAN relaxation of a fault, with single points of it and of the perfect crystal, in the DFT code (36 atoms): 875 s on 16 vCPUs (AMD EPYC).", "a search of a guest's sites and forms on the learned potential PET-MAD (252 atoms): 99 s on 16 vCPUs (AMD EPYC).", "r²SCAN runs of the wide cell without a guest, in the DFT code, 2 runs (252 atoms): 1,013 to 3,319 s each on 16 vCPUs (AMD EPYC 9755, Intel Xeon).", "r²SCAN relaxation and single point of a guest at one site, in the DFT code, 6 runs (252 atoms): 3,574 to 8,739 s each on 32 vCPUs (AMD EPYC, AMD EPYC 9755, Intel Xeon).", "PBEsol search for the perfect crystal's volume, in the DFT code (2 atoms): 7 s on 8 vCPUs (AMD EPYC).", "PBEsol single points on r²SCAN's structures, in the DFT code, 3 runs (252 atoms): 59 to 77 s each on one H100.", "RPBE search for the perfect crystal's volume, in the DFT code (2 atoms): 9 s on 8 vCPUs (AMD EPYC).", "RPBE single points on r²SCAN's structures, in the DFT code, 3 runs (252 atoms): 56 to 89 s each on one H100."]}